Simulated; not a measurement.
{"material": "amorphous Si₅₉Y₄₁ oxynitride with 23% N", "family": "silicate, aluminate and oxynitride glasses", "design": {"Al": 0, "Mg": 0, "Sr": 0, "La": 0, "Y": 41, "Sc": 0, "Ta": 0, "Ti": 0, "nitrogen": 23}, "nominal_atomic_percent": {"Si": 22.61, "Y": 15.71, "O": 47.5, "N": 14.19}, "method": "One small cell of this glass, which a learned potential quenched from the melt. r²SCAN in the DFT code relaxed the atoms without spin, in a cell whose volume the potential had set, and HSE06 was run on the result. A gap lies between a cell's highest filled and lowest empty levels at Γ, so tail and defect states count. The formation energy is from the elements' crystals and O₂ and N₂ molecules, with no correction. The quench is many orders of magnitude faster than any real melt's, and the glass has no hydrogen or pores, so a deposited film may be denser or lighter. This composition may crystallise, unmix or lose nitrogen when it is really melted.", "check_against_measurements": "None of these values has been checked against measurements.", "atoms_in_the_cell": {"N": 12, "O": 38, "Si": 19, "Y": 12}, "shows_crystalline_order": false, "formation_energy_ev_per_atom": -2.786, "r2scan_gap_ev": 3.963, "hse06_gap_ev": 4.889, "relaxation": {"converged": true, "steps": 7, "energy_change_ev": -0.134, "largest_force_left_ev_per_angstrom": 0.043}, "structure_from_the_learned_potential": {"cubic_cell_side_angstrom": 10.22, "positions_angstrom": {"N": [[9.323, 5.725, 3.801], [4.089, 0.929, 1.498], [1.297, 4.424, 9.85], [4.006, 5.518, 9.327], [7.447, 7.936, 8.715], [7.983, 7.65, 5.91], [7.231, 7.002, 3.556], [4.632, 10.139, 6.718], [1.67, 1.824, 0.392], [2.508, 0.872, 4.822], [4.789, 7.019, 4.625], [0.487, 3.99, 2.285]], "O": [[3.13, 7.028, 6.72], [9.928, 10.018, 0.312], [7.437, 8.884, 0.829], [6.97, 1.204, 1.425], [5.866, 4.746, 3.547], [6.275, 2.141, 7.256], [6.335, 0.291, 9.097], [9.702, 8.88, 7.584], [2.202, 9.253, 0.371], [8.758, 3.08, 7.665], [7.315, 9.977, 6.861], [6.543, 3.905, 1.132], [7.928, 0.293, 4.279], [3.308, 3.743, 1.206], [2.351, 8.583, 3.325], [7.893, 4.973, 6.012], [1.164, 4.39, 7.242], [1.094, 6.901, 8.84], [10.101, 1.056, 6.71], [4.003, 4.597, 5.974], [8.073, 3.304, 3.348], [4.362, 2.383, 9.484], [0.503, 9.293, 5.022], [2.312, 5.615, 4.546], [5.584, 9.714, 2.993], [10.097, 3.21, 4.845], [2.485, 6.368, 1.221], [5.707, 2.267, 3.305], [1.976, 9.805, 7.248], [9.28, 5.563, 8.347], [9.644, 7.868, 2.203], [6.797, 4.564, 8.517], [0.84, 0.274, 2.565], [8.252, 6.157, 0.981], [2.785, 2.13, 7.085], [5.038, 8.332, 9.897], [5.162, 6.735, 1.874], [9.451, 2.727, 0.038]], "Si": [[5.557, 0.983, 2.283], [8.095, 8.509, 7.282], [5.638, 6.345, 3.365], [3.103, 0.616, 6.403], [9.591, 4.006, 3.509], [0.727, 5.354, 8.497], [6.542, 8.971, 9.713], [0.455, 9.768, 6.587], [3.441, 2.183, 0.593], [0.598, 3.283, 0.781], [1.19, 0.206, 0.876], [6.545, 3.545, 2.719], [1.656, 9.929, 3.955], [2.877, 5.07, 0.286], [8.169, 4.596, 7.603], [3.605, 6.145, 5.476], [8.118, 6.301, 4.995], [8.531, 6.671, 2.484], [5.957, 0.57, 7.482]], "Y": [[8.587, 10.06, 2.29], [6.233, 8.931, 4.932], [6.123, 6.016, 10.212], [9.45, 7.852, 9.961], [1.286, 6.585, 2.964], [4.599, 3.79, 7.876], [3.112, 7.816, 8.631], [8.316, 1.939, 5.62], [3.939, 8.702, 1.739], [2.091, 3.421, 5.282], [0.693, 2.386, 8.294], [7.29, 2.46, 9.805]]}}, "structure_relaxed_by_dft": {"cubic_cell_side_angstrom": 10.22, "positions_angstrom": {"N": [[9.326, 5.726, 3.816], [4.098, 0.921, 1.501], [1.293, 4.382, 9.839], [3.982, 5.508, 9.349], [7.516, 7.991, 8.703], [7.984, 7.679, 5.887], [7.216, 6.966, 3.575], [4.672, 10.186, 6.646], [1.67, 1.808, 0.369], [2.537, 0.904, 4.783], [4.748, 7.038, 4.63], [0.458, 3.957, 2.277]], "O": [[3.154, 7.038, 6.762], [9.935, 9.99, 0.312], [7.415, 8.846, 0.856], [6.98, 1.203, 1.427], [5.782, 4.741, 3.545], [6.303, 2.147, 7.319], [6.323, 0.272, 9.105], [9.753, 8.884, 7.513], [2.221, 9.242, 0.384], [8.774, 3.088, 7.65], [7.324, 9.993, 6.848], [6.496, 3.883, 1.152], [7.946, 0.315, 4.277], [3.313, 3.722, 1.226], [2.39, 8.613, 3.296], [7.866, 5.0, 6.042], [1.158, 4.391, 7.247], [1.078, 6.875, 8.86], [10.111, 1.063, 6.662], [3.985, 4.603, 5.961], [8.042, 3.336, 3.353], [4.341, 2.394, 9.476], [0.558, 9.297, 4.983], [2.267, 5.646, 4.597], [5.62, 9.723, 2.987], [10.083, 3.213, 4.831], [2.44, 6.333, 1.227], [5.693, 2.256, 3.321], [2.005, 9.853, 7.214], [9.273, 5.546, 8.373], [9.619, 7.868, 2.224], [6.802, 4.565, 8.54], [0.847, 0.285, 2.547], [8.241, 6.147, 1.003], [2.82, 2.161, 7.05], [5.078, 8.275, 9.879], [5.163, 6.738, 1.888], [9.437, 2.707, 0.016]], "Si": [[5.563, 0.986, 2.29], [8.145, 8.547, 7.253], [5.611, 6.348, 3.39], [3.129, 0.645, 6.362], [9.573, 4.012, 3.502], [0.714, 5.337, 8.502], [6.56, 8.958, 9.717], [0.5, 9.789, 6.536], [3.439, 2.173, 0.592], [0.574, 3.26, 0.773], [1.197, 0.191, 0.86], [6.503, 3.549, 2.747], [1.688, 9.957, 3.917], [2.85, 5.033, 0.307], [8.168, 4.59, 7.621], [3.59, 6.156, 5.497], [8.116, 6.309, 5.003], [8.52, 6.665, 2.502], [5.97, 0.576, 7.487]], "Y": [[8.586, 10.06, 2.289], [6.208, 8.958, 4.95], [6.074, 5.975, 0.04], [9.429, 7.818, 9.994], [1.296, 6.631, 2.996], [4.593, 3.778, 7.861], [3.109, 7.723, 8.692], [8.328, 1.951, 5.6], [3.976, 8.732, 1.738], [2.108, 3.437, 5.241], [0.718, 2.386, 8.27], [7.257, 2.448, 9.823]]}}, "run_times": ["a learned potential's quench at 7 K/ps in LAMMPS, 4 melts to a run, 4 runs (399 to 402 atoms): 3,577 to 4,569 s each on 4 vCPUs (AMD EPYC).", "a learned potential's quench of 6 small cells in LAMMPS (81 atoms): 302 s on 4 vCPUs (AMD EPYC).", "r²SCAN relaxation, 6 runs (78 to 81 atoms): 28 to 130 s each on 16 vCPUs (AMD EPYC, Intel Xeon).", "r²SCAN single point, 6 runs (78 to 81 atoms): 7 to 13 s each on 16 vCPUs (AMD EPYC, Intel Xeon).", "HSE06 single point, 6 runs (78 to 81 atoms): 14 to 35 s each on 16 vCPUs (AMD EPYC, Intel Xeon)."]}